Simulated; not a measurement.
{"formula": "Ra3Bi2O6", "space_group": "I4/mmm", "property": "band gap", "method": {"name": "HSE06, without phonons or spin–orbit coupling, but for the values that name the coupling", "program": "dft", "known_error": "In our tests on 150 semiconductors to which it gave 1 to 4 eV, HSE06 missed the measured gap by 0.3 eV on average, and was up to about 1 eV too narrow in ionic ones."}, "notes": ["HSE06's band edges were sought on its k-mesh, at points where the ground state's bands lie at or near their edges, and where its own levels pointed to a narrower gap. So a place that symmetry doesn't fix is usually taken from those bands, and is only rough.", "The change that spin–orbit coupling makes to the gap is from HSE06 made self-consistent with it.", "In our tests on 16 gaps under 4 eV, HSE06 with the coupling was 0.2 eV narrower than measured on average, and it can be 1 eV narrower in an ionic crystal.", "Coordinates of k are in the reciprocal axes of the conventional cell.", "The remaining notes are on the crystal's structure and ground state.", "Nearly all the compounds of Ra from which the hull is built are copies of like elements' compounds, so a missing competing phase is likelier than usual."], "values": {"band_gap_eV": 1.29, "gap_type": "indirect", "valence_top_at": "zone-boundary point k = (0.5, 0.5, 0.5)", "conduction_bottom_at": "near k = (0.35, 0.35, 0)", "least_direct_gap_eV": 1.85, "least_direct_gap_at": "near k = (0.44, 0.44, 0)", "band_gap_with_spin_orbit_eV": 1.18, "least_direct_gap_with_spin_orbit_eV": 1.46}, "structure": {"cell": {"a": 4.605, "c": 21.055}, "sites": [["Ra", "2a", 0, 0, 0], ["Ra", "4e", 0, 0, 0.1811], ["Bi", "4e", 0, 0, 0.4062], ["O", "4e", 0, 0, 0.307], ["O", "8g", 0, 0.5, 0.093]], "relaxed_in": "r²SCAN", "starting_structure": "a guess, made by putting other elements into another crystal's structure, with its cell estimated from like compounds, by learned potentials and a fit to DFT's volumes"}, "ground_state": {"method": "r²SCAN", "program": "dft", "energy_above_hull_meV_per_atom": 0, "band_gap_eV": 0.93, "band_gap_with_spin_orbit_eV": 0.84, "magnetic_order": "none"}, "run_times": {"this_property": ["HSE06 single point with band energies (11 atoms, 64 k-points, bands at 3 k-points): 25 s on 32 vCPUs (Intel Xeon).", "HSE06 single point with band energies (11 atoms, 25 k-points, bands at 5 k-points): 17 s on 16 vCPUs (Intel Xeon).", "HSE06+SOC single point with band energies (11 atoms, 25 k-points, bands at 5 k-points): 19 min on 32 vCPUs (Intel Xeon).", "Together these used 10 vCPU-hours."]}}